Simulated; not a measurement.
{"property": "binding of a point defect to a dislocation", "host": "Ag", "host_structure": "fcc", "dislocation": "1/2⟨110⟩ edge dislocation", "burgers_vector": "1/2⟨110⟩, 2.87 Å long", "line": "⟨112⟩", "glide_plane": "{111}", "defect": "Ga in place of Ag", "series": ["Substitutes for Ag, and its vacancy, at the 1/2⟨110⟩ edge dislocation in Ag, by defect", "Ga in place of Ag at the dislocations of Ag, by dislocation", "Substitutional Ga at the 1/2⟨110⟩ edge dislocation in fcc elements, by host"], "definition": "The defect's energy in the perfect crystal less that at its best place found at the core, each over the same cell without it, so that a positive value means attraction. The defect is defined by the atoms added and removed, and may take any shape.", "cell": "A periodic cell of 744 atoms, 9.9 Å long along the line, has two straight dislocations of opposite sign. Each lies 25 Å from the nearest other, and the cell was strained to cancel its mean normal stresses across the line, which leaves shear stresses of up to 0.5 GPa. Like dislocations repeat every 45 Å on a glide plane, which makes a split or spread core narrower than a lone one. One dislocation takes the defect.", "method": "Plane-wave PAW DFT in our DFT code, at 0 K, with no vibrations or spin–orbit coupling. Every run has a cutoff of 330 eV (the middle of its fade, and below the program's default for many elements), with our DFT code's larger frozen core for Ag, and Gaussian smearing of 0.25 eV. PBEsol relaxed the structures, at its own lattice. The values in r²SCAN and RPBE are single points on those, scaled to each one's own volume. Each supercell's energy follows our DFT code's search for lower electronic states, magnetic ones included. The reference is a perfect supercell of 288 atoms with the same length along the line. Forces are under 0.02 eV/Å, with the atoms over 11 Å across the line from the defect held, on a 1×1×2 k-mesh that is shifted by a quarter step. Half-shifted meshes of 2×2×6 and 3×3×6 in the two cells, run from the same moments with no new search, change PBEsol's binding by +0.01 eV, which is added to each method's value. They also decide between places within 0.08 eV.", "search": "At the core the learned potential PET-MAD made 39 relaxations, from unlike sites and from random leaps. DFT relaxed 5 structures: the lowest of those and some sites picked for their strain or bonding. The perfect crystal was searched likewise, with 1 in DFT.", "known_errors": "This kind of calculation narrowly missed its check against measurements. r²SCAN gave 9 of 13 bindings within a factor of 1.5 (median error 18%), while H in Al, N in Fe, O in Ta and Ag in Al were 36 to 70% too weak. Differences between like cases had 13 of 16 signs right, but a median error of 53%, where 50% was allowed. That covers only the hosts Al, Fe, Ni, Cu, Ag, Ta and W. In a test with embedded-atom potentials, this cell bound a vacancy 16% more strongly in Al and 26% more strongly in Cu than a cell over twice as wide. In 5 DFT repeats, a line at least half as long again changed the binding by 0.015 eV (3%) on average. In 11 random cases, a search twice as wide and from another seed changed none by over 0.03 eV (3%). On nine bindings in Al, Cu, Mo and W, eight of them in smaller cells, r²SCAN in VASP differed by 0.012 eV (2%) on average, and by at most 0.035 eV (9%). On 27 in Al, Nb and Ta it differed by 0.029 eV (4%) on average, and most for Fe, whose moments differed too: by 0.12 eV (14%) in Ta, and by 0.23 eV in Nb, where our DFT code found no binding. In 58 tests of r²SCAN, PBEsol and RPBE on small cells, these settings gave forces within 0.5% of those at 600 eV with the default cores.", "binding_energy_eV": {"PBEsol": 0.13, "r²SCAN": 0.15, "RPBE": 0.12}, "agreement": "All find attraction. They span 0.03 eV, or 22% of their mean size.", "by_place": {"about": "PBEsol's binding at each unlike place that it relaxed, on the relaxations' mesh, plus the finer meshes' change of the best place's binding. So the other rows can be 0.1 eV off.", "columns": ["x from the core's middle (Å)", "y", "the clean site's volume (% over the crystal's)", "nearest atoms", "binding (eV)"], "rows": [[-5.4, -0.9, -2.0, "11 Ag at 2.67–2.93 Å", 0.13], [-4.1, -0.9, -1.9, "11 Ag at 2.67–2.93 Å", 0.13], [-5.5, -3.2, -2.1, "12 Ag at 2.74–2.91 Å", 0.01], [18.1, -0.4, 0.0, "12 Ag at 2.83–2.87 Å", -0.01, "between the dislocations"], [-6.1, 1.6, 5.7, "13 Ag at 2.74–3.41 Å", -0.02]]}, "structures_in_PBEsol": {"about": "Of the main states. Atoms are given in Å from the guest, with z along the line, and at the core y normal to {111}. The crystal's nearest neighbours are 2.87 Å apart. A Löwdin charge depends on its basis, and suits only a comparison of the two places.", "clean_core": {"atoms_unlike_the_crystal's_by_common_neighbour_analysis_in_4.96_ang_of_line": {"hcp": 12, "other": 9}}, "at_the_core": {"ang_from_the_core's_middle": 5.5, "side": "the extra half-plane's (compressed)", "clean_site's_Voronoi_volume_percent_over_the_crystal's": -2.0, "nearest_atoms": "11 Ag at 2.67–2.93 Å", "ang_off_its_site": 0.03, "host_atoms_that_moved_over_0.3_bonds": 0, "Lowdin_charge_e": -1.3, "moment_added_to_the_cell_muB": 0.0, "atoms": ["Ga 0.00 0.00 0.00", "Ag 2.67 0.05 -0.15", "Ag -2.67 0.15 0.16", "Ag -1.33 0.07 -2.36", "Ag 1.33 0.03 2.36", "Ag -0.63 2.38 1.21", "Ag 0.90 2.36 -1.19", "Ag 1.31 -2.35 -0.82", "Ag -1.46 -2.29 -0.74", "Ag -0.08 -2.34 1.70", "Ag 1.37 0.00 -2.58", "Ag -1.37 0.04 2.59", "Ag -2.21 2.51 -1.31", "Ag 2.47 2.42 1.33", "Ag 2.70 -2.36 1.62", "Ag -0.08 -2.35 -3.27", "Ag -2.86 -2.25 1.78"]}, "in_the_perfect_crystal": {"nearest_atoms": "12 Ag at 2.85 Å", "ang_off_its_site": 0.0, "host_atoms_that_moved_over_0.3_bonds": 0, "Lowdin_charge_e": -1.29, "moment_added_to_the_cell_muB": 0.0, "atoms": ["Ga 0.00 0.00 0.00", "Ag 1.43 2.33 0.82", "Ag -1.42 -2.33 -0.82", "Ag -2.85 0.00 0.00", "Ag 0.00 2.33 -1.65", "Ag 2.85 0.00 0.00", "Ag -1.43 2.33 0.82", "Ag -1.42 0.00 -2.47", "Ag 0.00 -2.33 1.65", "Ag 1.43 -2.33 -0.82", "Ag 1.43 0.00 2.47", "Ag 1.43 0.00 -2.47", "Ag -1.43 0.00 2.47", "Ag 0.00 2.34 3.32", "Ag 0.00 -2.35 -3.32", "Ag -2.87 2.35 -1.66", "Ag 2.87 -2.35 1.66", "Ag 2.88 2.34 -1.66", "Ag -2.87 -2.35 1.66"]}}, "run_times": ["PBEsol relaxation of the host alone in the dipole's cell, with a search for lower electronic states, in our DFT code (744 atoms): 207 s on one H200.", "a search of a defect's sites and shapes, with the learned potential PET-MAD, 2 runs (288 to 744 atoms): 103 to 127 s each on 16 vCPUs (AMD EPYC).", "PBEsol relaxation of the defect in the dipole's cell, with a search for lower electronic states, in our DFT code, 5 runs (744 atoms): 220 to 223 s each on one H100.", "PBEsol single point of the host alone in the dipole's cell, on a finer mesh, in our DFT code (744 atoms): 96 s on one H200.", "PBEsol single point of the defect in the dipole's cell, on a finer mesh, in our DFT code, 2 runs (744 atoms): 220 to 222 s each on one H100.", "r²SCAN single point of the defect in the dipole's cell, with a search for lower electronic states, in our DFT code (744 atoms): 333 s on one H100.", "r²SCAN single point of the host alone in the dipole's cell, with a search for lower electronic states, in our DFT code (744 atoms): 300 s on one H100.", "RPBE single point of the defect in the dipole's cell, with a search for lower electronic states, in our DFT code (744 atoms): 209 s on one H100.", "RPBE single point of the host alone in the dipole's cell, with a search for lower electronic states, in our DFT code (744 atoms): 197 s on one H200.", "PBEsol relaxation of the host alone in the perfect supercell, with a search for lower electronic states, in our DFT code (288 atoms): 394 s on 32 vCPUs (AMD EPYC).", "PBEsol relaxation of the defect in the perfect supercell, with a search for lower electronic states, in our DFT code (288 atoms): 33 s on one H100.", "PBEsol single point of the host alone in the perfect supercell, on a finer mesh, in our DFT code (288 atoms): 27 s on one H200.", "PBEsol single point of the defect in the perfect supercell, on a finer mesh, in our DFT code (288 atoms): 31 s on one H100.", "r²SCAN single point of the defect in the perfect supercell, with a search for lower electronic states, in our DFT code (288 atoms): 44 s on one H100.", "r²SCAN single point of the host alone in the perfect supercell, with a search for lower electronic states, in our DFT code (288 atoms): 821 s on 32 vCPUs (AMD EPYC).", "RPBE single point of the defect in the perfect supercell, with a search for lower electronic states, in our DFT code (288 atoms): 28 s on one H100.", "RPBE single point of the host alone in the perfect supercell, with a search for lower electronic states, in our DFT code (288 atoms): 510 s on 32 vCPUs (AMD EPYC)."]}